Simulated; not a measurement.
{"material": "amorphous Si₆₀Y₄₀ oxide", "family": "silicate, aluminate and oxynitride glasses", "design": {"Al": 0, "Mg": 0, "Sr": 0, "La": 0, "Y": 40, "Sc": 0, "Ta": 0, "Ti": 0, "nitrogen": 0}, "nominal_atomic_percent": {"Si": 21.43, "Y": 14.29, "O": 64.29}, "method": "One small cell of this glass, which a learned potential quenched from the melt. r²SCAN in the DFT code relaxed the atoms without spin, in a cell whose volume the potential had set, and HSE06 was run on the result. A gap lies between a cell's highest filled and lowest empty levels at Γ, so tail and defect states count. The formation energy is from the elements' crystals and O₂ and N₂ molecules, with no correction. The quench is many orders of magnitude faster than any real melt's, and the glass has no hydrogen or pores, so a deposited film may be denser or lighter. This composition may crystallise or unmix when it is really melted.", "check_against_measurements": "None of these values has been checked against measurements.", "atoms_in_the_cell": {"O": 54, "Si": 18, "Y": 12}, "shows_crystalline_order": false, "formation_energy_ev_per_atom": -3.268, "r2scan_gap_ev": 4.479, "hse06_gap_ev": 5.536, "relaxation": {"converged": true, "steps": 13, "energy_change_ev": -0.176, "largest_force_left_ev_per_angstrom": 0.05}, "structure_from_the_learned_potential": {"cubic_cell_side_angstrom": 10.513, "positions_angstrom": {"O": [[1.264, 8.456, 0.968], [8.763, 3.044, 0.726], [2.478, 3.594, 7.484], [6.057, 9.156, 9.729], [7.307, 5.426, 7.91], [6.183, 9.752, 5.372], [0.898, 1.13, 1.29], [4.956, 6.763, 5.538], [9.046, 5.889, 5.135], [3.534, 1.598, 1.316], [7.098, 2.278, 9.299], [9.626, 10.291, 2.611], [7.538, 8.09, 6.892], [1.935, 7.05, 9.337], [4.513, 2.925, 9.159], [7.039, 0.954, 1.007], [9.147, 0.799, 9.818], [1.441, 7.562, 6.821], [8.523, 8.31, 0.539], [7.803, 8.452, 3.173], [6.398, 6.809, 1.55], [5.421, 6.671, 9.182], [6.235, 4.18, 5.232], [7.555, 0.121, 7.438], [4.179, 8.886, 8.049], [5.877, 1.725, 4.245], [5.409, 10.302, 2.754], [3.033, 1.06, 8.215], [1.977, 10.196, 6.245], [2.335, 6.061, 1.258], [1.895, 3.55, 1.909], [0.737, 4.237, 5.501], [5.63, 1.989, 6.772], [9.96, 7.881, 8.754], [8.844, 9.797, 5.211], [7.565, 5.014, 2.922], [1.426, 0.293, 3.724], [0.167, 4.894, 0.388], [0.184, 5.39, 2.873], [8.083, 2.477, 5.684], [3.845, 10.428, 4.791], [3.325, 4.58, 5.19], [2.481, 2.166, 5.289], [10.248, 8.0, 3.667], [4.812, 5.468, 3.201], [1.971, 2.69, 9.943], [3.827, 8.128, 0.199], [8.244, 5.492, 10.454], [5.762, 4.153, 1.173], [0.448, 1.309, 7.519], [9.518, 3.711, 8.796], [1.301, 9.547, 8.692], [10.164, 2.271, 3.392], [2.775, 6.983, 4.373]], "Si": [[0.988, 7.907, 8.332], [5.396, 0.133, 4.301], [1.636, 0.311, 7.733], [8.058, 1.741, 0.022], [7.585, 9.557, 6.256], [6.441, 2.655, 5.582], [3.995, 5.896, 4.522], [2.336, 7.441, 0.377], [2.111, 2.228, 0.977], [2.369, 0.626, 4.954], [9.33, 4.278, 10.259], [2.18, 3.662, 5.881], [9.142, 9.147, 3.734], [3.002, 2.675, 8.697], [0.248, 0.954, 2.805], [1.178, 4.981, 1.646], [4.79, 8.14, 9.364], [6.113, 5.373, 2.219]], "Y": [[5.436, 2.074, 1.957], [10.217, 9.587, 0.116], [7.837, 7.314, 9.042], [3.487, 8.346, 6.086], [8.964, 1.946, 7.706], [5.576, 0.763, 8.469], [6.105, 4.504, 9.42], [8.814, 6.68, 2.061], [7.065, 6.071, 5.94], [9.18, 3.9, 4.256], [0.624, 6.482, 4.951], [6.536, 9.019, 1.41]]}}, "structure_relaxed_by_dft": {"cubic_cell_side_angstrom": 10.513, "positions_angstrom": {"O": [[1.068, 8.271, 0.944], [8.77, 3.118, 0.737], [2.496, 3.568, 7.473], [5.794, 9.395, 9.781], [7.226, 5.416, 7.85], [6.175, 9.735, 5.397], [0.915, 1.093, 1.299], [4.935, 6.674, 5.572], [9.088, 5.778, 5.245], [3.536, 1.664, 1.331], [7.111, 2.384, 9.314], [9.633, 10.286, 2.609], [7.564, 8.09, 6.857], [1.889, 6.925, 9.327], [4.477, 2.935, 9.191], [7.002, 1.069, 1.056], [9.09, 0.854, 9.872], [1.458, 7.52, 6.808], [8.463, 8.397, 0.427], [7.796, 8.491, 3.145], [6.381, 6.89, 1.532], [5.531, 6.805, 9.3], [6.548, 4.122, 5.027], [7.54, 0.137, 7.478], [4.09, 8.705, 8.003], [5.906, 1.698, 4.291], [5.396, 10.32, 2.767], [3.066, 1.034, 8.22], [1.962, 10.149, 6.244], [2.342, 6.003, 1.277], [1.788, 3.532, 1.888], [0.832, 4.233, 5.468], [5.667, 2.15, 6.798], [9.984, 7.911, 8.729], [8.819, 9.831, 5.212], [7.644, 5.131, 2.844], [1.448, 0.238, 3.718], [0.088, 5.041, 0.417], [0.161, 5.405, 2.901], [8.17, 2.358, 5.727], [3.856, 10.402, 4.806], [3.486, 4.432, 5.184], [2.475, 2.107, 5.295], [10.209, 8.0, 3.712], [4.886, 5.457, 3.209], [1.927, 2.654, 9.931], [3.691, 8.109, 0.189], [8.184, 5.518, 10.373], [5.802, 4.195, 1.175], [0.478, 1.228, 7.633], [9.567, 3.76, 8.793], [1.4, 9.474, 8.712], [10.187, 2.236, 3.427], [2.763, 6.828, 4.371]], "Si": [[1.021, 7.851, 8.323], [5.406, 0.122, 4.312], [1.683, 0.244, 7.75], [8.028, 1.831, 0.062], [7.587, 9.584, 6.277], [6.562, 2.635, 5.579], [4.022, 5.812, 4.524], [2.242, 7.358, 0.367], [2.09, 2.226, 0.975], [2.374, 0.576, 4.962], [9.308, 4.333, 10.237], [2.247, 3.624, 5.857], [9.126, 9.165, 3.745], [2.978, 2.651, 8.698], [0.263, 0.932, 2.818], [1.127, 4.989, 1.666], [4.718, 8.195, 9.404], [6.167, 5.44, 2.189]], "Y": [[5.415, 2.179, 2.045], [10.207, 9.599, 0.012], [7.844, 7.286, 8.96], [3.48, 8.27, 6.034], [9.019, 1.97, 7.76], [5.603, 0.895, 8.496], [6.051, 4.568, 9.408], [8.878, 6.758, 1.965], [7.085, 6.088, 5.883], [9.108, 3.895, 4.232], [0.581, 6.449, 4.971], [6.537, 9.085, 1.383]]}}, "run_times": ["a learned potential's quench at 7 K/ps in LAMMPS, 4 melts to a run, 4 runs (398 to 403 atoms): 4,068 to 4,101 s each on 4 vCPUs (AMD EPYC).", "a learned potential's quench of 6 small cells in LAMMPS (81 atoms): 244 s on 4 vCPUs (AMD EPYC).", "r²SCAN relaxation, 6 runs (81 to 84 atoms): 30 to 94 s each on 16 vCPUs (Intel Xeon).", "r²SCAN single point, 6 runs (81 to 84 atoms): 11 to 18 s each on 16 vCPUs (Intel Xeon).", "HSE06 single point, 6 runs (81 to 84 atoms): 16 to 51 s each on 16 vCPUs (Intel Xeon)."]}